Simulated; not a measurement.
{"series": "Local modes of H_i–O_i(+1) across hosts", "what_changes": "the host", "about": "These values are gathered from the members' own records, and the series may have further members that aren't given here. A pair of members is compared in the methods that have both. The methods disagree on it if two put it in opposite orders, each by more than any stated margin, and it's otherwise too close to tell if one is within that margin. Signs are counted likewise. A percentage is null where the mean size is within the margin. Agreement between methods doesn't show that they're right.", "quantities": [{"quantity": "the harmonic wavenumber of the highest local vibrational mode of the defect's light atoms and their neighbours, in cm⁻¹", "methods_and_checks": ["Plane-wave PAW DFT in VASP, by finite displacements, in cells of 64 to 224 sites. Each method relaxes the defect itself, on one fixed lattice. A mode counts as local only outside the host's phonon bands, so a defect with none may still vibrate faster than one whose mode lies in a gap between them. Another method's value is for the mode that is highest in r²SCAN, though it may not be that method's own highest. It's r²SCAN's value times their ratio, which may be from a smaller cell or fewer k-points. A small v is a vacancy. For modes of H, r²SCAN passed a check against 43 measured lines, mostly stretches, in Si, Ge, III–V and II–VI compounds and oxides. Taking the anharmonic fundamental where one is given, it was 3.3% off on average and 12% at worst, and its changes between defects in one host were 15% off, with the right sign in all 61 that were over 3%. Ten of those stretches have only a harmonic value, which was 5% too high on average. With the same anharmonic shifts, HSE06 was about 4% off (mostly too high), PBEsol 6% (mostly too low) and RPBE 3%."], "members": [{"member": "4H-SiC", "note": "In r²SCAN it lies 218% above the host's phonon bands. The light atom with the largest share is H (93%), which is nearest to C at 1.09 Å.", "r²SCAN": 3038.0, "HSE06": 3047.0, "PBEsol": 2881.0, "RPBE": 2939.0}, {"member": "Hf₀.₅Zr₀.₅O₂ in hafnia's polar orthorhombic form, with Hf and Zr in alternate (001) planes", "note": "In r²SCAN it lies 362% above the host's phonon bands. The light atom with the largest share is H (94%), which is nearest to O at 0.97 Å and Hf at 2.45 Å.", "r²SCAN": 3622.0, "HSE06": 3704.0, "PBEsol": 3432.0, "RPBE": 3521.0}, {"member": "SiGe, ordered as zinc blende (the real alloy is random)", "note": "In r²SCAN it lies 721% above the host's phonon bands. The light atom with the largest share is H (94%), which is nearest to O at 0.98 Å.", "r²SCAN": 3416.0, "HSE06": 3499.0, "PBEsol": 3180.0, "RPBE": 3290.0}, {"member": "bixbyite In₂O₃", "note": "In r²SCAN it lies 317% above the host's phonon bands. The light atom with the largest share is H (93%), which is nearest to O at 1.02 Å.", "r²SCAN": 2618.0, "HSE06": 2745.0, "PBEsol": 2105.0, "RPBE": 2399.0}, {"member": "bixbyite Y₂O₃", "note": "In r²SCAN it lies 436% above the host's phonon bands. The light atom with the largest share is H (94%), which is nearest to O at 0.99 Å and Y at 2.36 Å. Its form may be metastable in r²SCAN.", "r²SCAN": 3319.0, "HSE06": 3413.0, "PBEsol": 3060.0, "RPBE": 3211.0}, {"member": "crystalline InGaZnO₄, with Ga and Zn ordered in rows", "note": "In r²SCAN it lies 372% above the host's phonon bands. The light atom with the largest share is H (94%), which is nearest to O at 0.99 Å.", "r²SCAN": 3289.0, "HSE06": 3391.0, "PBEsol": 2993.0, "RPBE": 3128.0}, {"member": "germanium", "note": "In r²SCAN it lies 1079% above the host's phonon bands. The light atom with the largest share is H (94%), which is nearest to O at 0.97 Å.", "r²SCAN": 3498.0, "HSE06": 3576.0, "PBEsol": 3286.0, "RPBE": 3385.0}, {"member": "hexagonal La₂O₃", "note": "In r²SCAN it lies 538% above the host's phonon bands. The light atom with the largest share is H (94%), which is nearest to O at 0.97 Å and La at 2.42 Å.", "r²SCAN": 3519.0, "HSE06": 3621.0, "PBEsol": 3286.0, "RPBE": 3412.0}, {"member": "monoclinic HfO₂", "note": "In r²SCAN it lies 330% above the host's phonon bands. The light atom with the largest share is H (94%), which is nearest to O at 0.98 Å and Hf at 2.39 Å.", "r²SCAN": 3527.0, "HSE06": 3594.0, "PBEsol": 3272.0, "RPBE": 3449.0}, {"member": "monoclinic ZrO₂", "note": "In r²SCAN it lies 341% above the host's phonon bands. The light atom with the largest share is H (94%), which is nearest to O at 0.97 Å and Zr at 2.42 Å.", "r²SCAN": 3557.0, "HSE06": 3619.0, "PBEsol": 3327.0, "RPBE": 3491.0}, {"member": "polar orthorhombic HfO₂", "note": "In r²SCAN it lies 360% above the host's phonon bands. The light atom with the largest share is H (94%), which is nearest to O at 0.97 Å and Hf at 2.45 Å. Its form may be metastable in r²SCAN.", "r²SCAN": 3619.0, "HSE06": 3701.0, "PBEsol": 3423.0, "RPBE": 3513.0}, {"member": "silicon", "note": "In r²SCAN it lies 275% above the host's phonon bands. The light atom with the largest share is H (98%), which is nearest to Si at 1.58 Å and Si at 1.62 Å.", "r²SCAN": 1949.0, "HSE06": 1949.0, "PBEsol": 1800.0, "RPBE": 1848.0}, {"member": "α-Al₂O₃", "note": "In r²SCAN it lies 152% above the host's phonon bands. The light atom with the largest share is H (92%), which is nearest to O at 1.05 Å.", "r²SCAN": 2206.0, "HSE06": 2332.0, "PBEsol": 1916.0, "RPBE": 2071.0}, {"member": "α-quartz SiO₂", "note": "In r²SCAN it lies 156% above the host's phonon bands. The light atom with the largest share is H (93%), which is nearest to O at 1.00 Å.", "r²SCAN": 3143.0, "HSE06": 3221.0, "PBEsol": 2926.0, "RPBE": 3092.0}, {"member": "β-Ga₂O₃", "note": "In r²SCAN it lies 252% above the host's phonon bands. The light atom with the largest share is H (94%), which is nearest to O at 1.01 Å.", "r²SCAN": 2848.0, "HSE06": 2960.0, "PBEsol": 2488.0, "RPBE": 2649.0}, {"member": "β-Si₃N₄", "note": "In r²SCAN it lies 210% above the host's phonon bands. The light atom with the largest share is H (94%), which is nearest to O at 0.98 Å.", "r²SCAN": 3476.0, "HSE06": 3557.0, "PBEsol": 3245.0, "RPBE": 3369.0}], "agreement": {"margin": 10.0, "all methods": {"on_each_member's_sign": {"agree": 16, "disagree": 0}, "on_each_pair's_order": {"agree": 115, "disagree": 2, "too_close_to_tell": 3}}, "HSE06 against r²SCAN": {"on_each_member's_sign": {"agree": 16, "disagree": 0}, "on_each_pair's_order": {"agree": 117, "disagree": 0, "too_close_to_tell": 3}, "mean_difference": 80.3, "mean_absolute_difference_as_percent_of_the_mean_size": 2.5, "mean_absolute_difference_in_changes_between_members_as_percent_of_their_mean_size": 6.9}, "PBEsol against r²SCAN": {"on_each_member's_sign": {"agree": 16, "disagree": 0}, "on_each_pair's_order": {"agree": 116, "disagree": 1, "too_close_to_tell": 3}, "mean_difference": -252.0, "mean_absolute_difference_as_percent_of_the_mean_size": 7.9, "mean_absolute_difference_in_changes_between_members_as_percent_of_their_mean_size": 16.2}, "RPBE against r²SCAN": {"on_each_member's_sign": {"agree": 16, "disagree": 0}, "on_each_pair's_order": {"agree": 118, "disagree": 0, "too_close_to_tell": 2}, "mean_difference": -117.0, "mean_absolute_difference_as_percent_of_the_mean_size": 3.7, "mean_absolute_difference_in_changes_between_members_as_percent_of_their_mean_size": 8.7}}}]}